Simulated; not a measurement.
{"material": "P4/nmm SmSF(001) on P6₃/m Si₃N₄(10-10)", "family": "junctions of semiconductors and insulators", "design": {"substrate": "Si3N4", "film": "SmSF", "fit": 1}, "method": "One abrupt interface between two stoichiometric slabs in vacuum, at 0 K, with the film strained to the substrate. Indices are on the axes of each space group's standard setting. Each crystal was relaxed beforehand in r²SCAN+rVV10 in VASP. The learned potential PET-MAD ranked its faces and endings, and with D3 chose the arrangement, and but for magnetic metals and some other magnets set the film's thinning and inner displacements and each slab's far face, which DFT holds as they are. r²SCAN+rVV10 in our DFT code (PAW, 480 eV, dipole correction) relaxed up to 6 Å on each side of the interface, and the same atoms of each slab alone, for up to three pairs of endings. The values are those of the pair with the highest work of separation less the cost of its two cuts, which is the potential's less what the bare slabs gain in DFT. Band edges are those of the unstrained bulk crystals in HSE06, plus any spin–orbit shift from r²SCAN in VASP, lined up by the atoms' potentials in each slab's middle, and followed to the interface along any field there.", "check_against_measurements": {"summary": "The valence offsets were compared with published measurements on 103 pairs, whatever face was measured, and the conduction offsets on 40, many of them derived from measured gaps. They were 0.91 and 0.93 eV off (root mean square). Half of the valence offsets were within 0.38 eV, but 19 missed by over 1 eV, and the worst by 3.9 eV. Sorted afterwards, those with a face that is said to be made neutral by a partly filled plane, or with a warning of a field, did no better than predicting no change, and those with a gap of over 6 eV were about 1.2 eV off. The work and the dipole are unchecked. About a fifth of the library was added after this comparison: most of its magnets, ordered alloys and semimetals, every crystal of over 24 atoms, and those with Pr, Nd or a noble gas.", "properties": {"valence offset": {"bar": "missed, with a mean error in a change of 0.92 eV, against a bar of 0.35 and 1.76 for predicting no change", "least_change_taken_as_resolved": "0.95 eV"}, "conduction offset": {"bar": "missed, with a mean error in a change of 0.70 eV, against a bar of 0.35 and 1.42 for predicting no change", "least_change_taken_as_resolved": "0.95 eV"}}}, "known_limit": "Where our DFT code holds a lanthanide's 4f shell in the core, it uses pslibrary's PAW files with an added f projector. That projector was set by agreement with VASP, so a repeat in VASP isn't wholly independent.", "warnings": ["The 4f electrons of Sm are held in the core, as for a trivalent atom, by pslibrary's PAW files with an added f projector that was set by agreement with VASP.", "Nothing tests how far the two crystals would react in time, or whether this interface could be grown. Other faces, endings or oxygen contents can give very different values."], "caution": "Some of these results are doubtful; see the notes after them.", "substrate": {"formula": "Si3N4", "space_group": "P6_3/m", "lattice_lengths_A": [7.597, 7.597, 2.903], "face": "(10-10)", "cells_in_the_ending": 1, "outer_planes_before_relaxing": "Si, N₃ at 0.6 Å, Si at 1.1 Å, Si at 1.5 Å", "on_the_relaxed_bare_face": "each element's outermost atom lies at a depth of 0.0 Å for N and 0.4 Å for Si", "hse06_gap_eV": 5.79, "r2scan_rvv10_gap_without_spin_orbit_coupling_eV": 4.97, "spin_orbit_coupling_included": false, "bare_ionisation_energy_eV": 7.93, "bare_electron_affinity_eV": 2.14}, "film": {"formula": "SmSF", "space_group": "P4/nmm", "lattice_lengths_A": [3.866, 3.866, 6.854], "face": "(001)", "cells_in_the_ending": 1, "outer_planes_before_relaxing": "S, Sm at 0.9 Å, F₂ at 2.4 Å", "on_the_relaxed_bare_face": "each element's outermost atom lies at a depth of 0.0 Å for S, 1.0 Å for Sm and 2.5 Å for F", "note": "The lattice lengths are the unstrained crystal's, and the bare levels the strained film's.", "hse06_gap_eV": 2.04, "r2scan_rvv10_gap_without_spin_orbit_coupling_eV": 1.6, "spin_orbit_coupling_included": true, "bare_ionisation_energy_eV": 7.15, "bare_electron_affinity_eV": 5.11}, "fit": "6 cells of SmSF(001) on 4 of Si₃N₄(10-10), with [100] along [1-210], in 88.2 Å² and 276 atoms; the film is strained by +0.1% and −1.8% in the plane and +1.0% along its normal", "values": {"valence_offset_eV": 1.06, "conduction_offset_eV": -2.7, "work_of_separation_J_per_m2": 1.37, "shortest_distance_across_A": 2.19, "interface_dipole_eV": 0.28, "alignment": "straddling (type I), with the lower conduction edge in SmSF and the higher valence edge in SmSF"}, "standard_errors": {}, "definitions": {"valence_offset_eV": "The film's valence edge less the substrate's.", "conduction_offset_eV": "The film's conduction edge less the substrate's.", "work_of_separation_J_per_m2": "The energy to part the interface into two relaxed slabs, with the film still strained.", "shortest_distance_across_A": "The shortest distance between an atom of the substrate and one of the film.", "interface_dipole_eV": "How far joining raises the film's levels against the substrate's, from where a common vacuum level puts them."}, "search": ["the learned potential PET-MAD, with D3's dispersion, relaxed 32 placings, and has a work of separation of 1.54 J/m² for this one", "Si₃N₄ ends, before relaxing and in one cell of its face, in Si, N₃ at 0.6 Å, Si at 1.1 Å, Si at 1.5 Å", "SmSF ends, before relaxing and in one cell of its face, in S, Sm at 0.9 Å, F₂ at 2.4 Å", "the potential has no spin, and was given Y in place of Sm"], "other_endings": [], "bonding": "shortest distance across 2.19 Å (S–Si, the film's atom first); contacts within 1.17 times their covalent radii and 0.7 Å of both atoms' shortest: S–Si 3.4 per nm² at 2.19–2.23 Å, Sm–N 4.5 per nm² at 2.23–2.79 Å", "structure": {"cell_A": [[0.0, 7.597, 0.0], [-11.611, 0.0, 0.0], [0.0, 0.0, 53.76]], "symbols": "Si N N N Si Si N N Si Si N N N Si Si N N N Si Si N N Si Si N N N Si Si N N N Si Si N N Si Si N N N Si Si N N N Si Si N N Si Si N N N Si Si N N N Si Si N N Si Si N N N Si Si N N N Si Si N N Si Si N N N Si Si N N N Si Si N N Si Si N N N Si Si N N N Si Si N N Si Si N N N Si Si N N N Si Si N N Si Si N N N Si Si N N N Si Si N N Si Si N N N Si Si N N N Si Si N N Si Si N N N Si Si N N N Si Si N N Si Si N N N Si S Sm F F Sm S S Sm F F Sm S S Sm F F Sm S S Sm F F Sm S S Sm F F Sm S S Sm F F Sm S S Sm F F Sm S S Sm F F Sm S S Sm F F Sm S S Sm F F Sm S S Sm F F Sm S S Sm F F Sm S S Sm F F Sm S S Sm F F Sm S S Sm F F Sm S S Sm F F Sm S S Sm F F Sm S S Sm F F Sm S", "substrate_atoms": 168, "positions_from_the_learned_potential_A": [[-7.98, 7.37, 7.56], [-6.53, 3.79, 7.38], [-6.53, 6.57, 7.49], [-7.98, 1.39, 7.68], [-6.53, 2.33, 8.08], [-6.53, 5.01, 8.45], [-7.98, 5.27, 9.4], [-6.53, 2.35, 9.84], [-7.98, 2.41, 10.78], [-7.98, 5.4, 11.14], [-6.53, 6.23, 11.58], [-7.98, 1.01, 11.8], [-7.98, 3.8, 11.81], [-6.53, 0.22, 12.29], [-7.98, 3.58, 13.53], [-6.53, 7.6, 14.01], [-6.53, 2.78, 14.03], [-7.98, 5.17, 14.23], [-6.53, 6.0, 14.68], [-6.53, 1.38, 15.05], [-7.98, 1.41, 16.0], [-6.53, 6.19, 16.4], [-7.98, 6.22, 17.35], [-7.98, 1.59, 17.72], [-6.53, 2.43, 18.17], [-7.98, 4.82, 18.37], [-7.98, 0.0, 18.39], [-6.53, 4.01, 18.87], [-7.98, 7.38, 20.11], [-6.53, 3.81, 20.6], [-6.53, 6.58, 20.61], [-7.97, 1.38, 20.75], [-6.52, 2.2, 21.24], [-6.52, 5.2, 21.65], [-7.97, 5.24, 22.61], [-6.53, 2.25, 22.97], [-7.97, 2.39, 23.88], [-7.95, 5.27, 24.36], [-6.55, 6.16, 24.87], [-8.05, 0.98, 25.01], [-8.02, 3.69, 24.94], [-6.52, 0.17, 25.42], [-5.08, 7.37, 7.56], [-3.63, 3.79, 7.38], [-3.63, 6.57, 7.49], [-5.08, 1.39, 7.68], [-3.63, 2.33, 8.08], [-3.63, 5.01, 8.45], [-5.08, 5.27, 9.4], [-3.63, 2.35, 9.84], [-5.08, 2.41, 10.78], [-5.08, 5.4, 11.14], [-3.63, 6.23, 11.58], [-5.08, 1.01, 11.8], [-5.08, 3.8, 11.81], [-3.63, 0.22, 12.29], [-5.08, 3.58, 13.53], [-3.63, 7.6, 14.01], [-3.63, 2.78, 14.03], [-5.08, 5.17, 14.23], [-3.63, 6.0, 14.68], [-3.63, 1.38, 15.05], [-5.08, 1.41, 16.0], [-3.63, 6.19, 16.4], [-5.08, 6.22, 17.35], [-5.08, 1.59, 17.72], [-3.63, 2.43, 18.17], [-5.08, 4.82, 18.37], [-5.08, 0.0, 18.39], [-3.63, 4.01, 18.87], [-5.08, 7.38, 20.11], [-3.63, 3.82, 20.59], [-3.62, 6.59, 20.62], [-5.08, 1.38, 20.75], [-3.65, 2.21, 21.21], [-3.65, 5.19, 21.66], [-5.08, 5.28, 22.61], [-3.66, 2.33, 22.92], [-5.08, 2.42, 23.97], [-5.1, 5.23, 24.4], [-3.62, 6.09, 24.9], [-5.04, 0.91, 24.92], [-5.08, 3.7, 24.98], [-3.58, 0.13, 25.35], [-2.18, 7.37, 7.56], [-0.72, 3.79, 7.38], [-0.73, 6.57, 7.49], [-2.18, 1.39, 7.68], [-0.73, 2.33, 8.08], [-0.73, 5.01, 8.45], [-2.18, 5.27, 9.4], [-0.73, 2.35, 9.84], [-2.18, 2.41, 10.78], [-2.18, 5.4, 11.14], [-0.73, 6.23, 11.58], [-2.18, 1.01, 11.8], [-2.18, 3.8, 11.81], [-0.73, 0.22, 12.29], [-2.18, 3.58, 13.53], [-0.73, 7.6, 14.01], [-0.73, 2.78, 14.03], [-2.18, 5.17, 14.23], [-0.73, 6.0, 14.68], [-0.73, 1.38, 15.05], [-2.18, 1.41, 16.0], [-0.73, 6.19, 16.4], [-2.18, 6.22, 17.35], [-2.18, 1.59, 17.72], [-0.73, 2.43, 18.17], [-2.18, 4.82, 18.37], [-2.18, 0.0, 18.39], [-0.73, 4.01, 18.87], [-2.18, 7.38, 20.11], [-0.73, 3.83, 20.58], [-0.72, 6.59, 20.67], [-2.18, 1.39, 20.75], [-0.73, 2.21, 21.16], [-0.73, 5.17, 21.67], [-2.19, 5.21, 22.63], [-0.73, 2.36, 22.87], [-2.2, 2.4, 23.78], [-2.25, 5.15, 24.38], [-0.73, 5.97, 24.86], [-2.14, 0.85, 24.64], [-2.12, 3.58, 24.96], [-0.73, 7.6, 24.61], [-10.89, 7.37, 7.56], [-9.43, 3.79, 7.38], [-9.44, 6.57, 7.49], [-10.89, 1.39, 7.68], [-9.43, 2.33, 8.08], [-9.43, 5.01, 8.45], [-10.88, 5.27, 9.4], [-9.43, 2.35, 9.84], [-10.88, 2.41, 10.78], [-10.89, 5.4, 11.14], [-9.44, 6.23, 11.58], [-10.89, 1.01, 11.8], [-10.89, 3.8, 11.81], [-9.43, 0.22, 12.29], [-10.89, 3.58, 13.53], [-9.43, 7.6, 14.01], [-9.43, 2.78, 14.03], [-10.89, 5.17, 14.23], [-9.43, 6.0, 14.68], [-9.43, 1.38, 15.05], [-10.89, 1.41, 16.0], [-9.43, 6.19, 16.4], [-10.89, 6.22, 17.35], [-10.89, 1.59, 17.72], [-9.43, 2.43, 18.17], [-10.89, 4.82, 18.37], [-10.89, 0.0, 18.39], [-9.43, 4.01, 18.87], [-10.89, 7.38, 20.11], [-9.43, 3.82, 20.58], [-9.44, 6.59, 20.64], [-10.88, 1.39, 20.74], [-9.42, 2.21, 21.18], [-9.42, 5.18, 21.66], [-10.88, 5.17, 22.65], [-9.4, 2.35, 22.9], [-10.87, 2.38, 23.78], [-10.83, 5.11, 24.4], [-9.43, 6.05, 24.9], [-10.9, 0.79, 24.54], [-10.89, 3.52, 25.03], [-9.52, 0.1, 25.34], [-4.68, 2.53, 46.38], [-2.75, 0.62, 45.44], [-4.68, 0.63, 43.92], [-2.75, 2.52, 43.94], [-4.69, 2.52, 42.39], [-2.75, 0.62, 41.58], [-4.69, 2.53, 39.54], [-2.75, 0.62, 38.67], [-4.69, 0.62, 37.09], [-2.75, 2.52, 37.11], [-4.69, 2.52, 35.53], [-2.75, 0.62, 34.66], [-4.69, 2.53, 32.62], [-2.71, 0.65, 31.81], [-4.69, 0.58, 30.07], [-2.92, 2.47, 30.28], [-4.69, 2.57, 28.87], [-2.99, 0.51, 27.45], [-0.81, 2.53, 46.38], [-10.49, 0.62, 45.44], [-0.81, 0.63, 43.92], [-10.49, 2.52, 43.94], [-0.82, 2.52, 42.39], [-10.49, 0.62, 41.58], [-0.82, 2.53, 39.54], [-10.49, 0.62, 38.67], [-0.82, 0.62, 37.09], [-10.49, 2.52, 37.11], [-0.82, 2.52, 35.53], [-10.49, 0.62, 34.66], [-0.82, 2.53, 32.62], [-10.49, 0.7, 31.72], [-0.89, 0.5, 30.15], [-10.49, 2.48, 30.41], [-0.84, 3.07, 26.67], [-10.13, 0.55, 27.38], [-8.56, 2.53, 46.38], [-6.62, 0.62, 45.44], [-8.55, 0.63, 43.92], [-6.62, 2.52, 43.94], [-8.56, 2.52, 42.39], [-6.62, 0.62, 41.58], [-8.56, 2.53, 39.54], [-6.62, 0.62, 38.67], [-8.56, 0.62, 37.09], [-6.62, 2.52, 37.11], [-8.56, 2.52, 35.53], [-6.62, 0.62, 34.66], [-8.56, 2.53, 32.62], [-6.66, 0.65, 31.82], [-8.48, 0.51, 30.24], [-6.45, 2.47, 30.28], [-8.51, 2.94, 26.91], [-6.57, 0.47, 27.59], [-4.68, 6.33, 46.38], [-2.75, 4.42, 45.44], [-4.68, 4.42, 43.92], [-2.75, 6.32, 43.94], [-4.69, 6.32, 42.39], [-2.75, 4.42, 41.58], [-4.69, 6.32, 39.54], [-2.75, 4.42, 38.67], [-4.69, 4.42, 37.09], [-2.75, 6.32, 37.11], [-4.69, 6.32, 35.53], [-2.75, 4.42, 34.66], [-4.69, 6.32, 32.62], [-2.72, 4.39, 31.83], [-4.67, 4.45, 30.26], [-2.82, 6.39, 30.21], [-4.7, 6.25, 28.8], [-2.76, 4.51, 27.89], [-0.81, 6.33, 46.38], [-10.49, 4.42, 45.44], [-0.81, 4.42, 43.92], [-10.49, 6.32, 43.94], [-0.82, 6.32, 42.39], [-10.49, 4.42, 41.58], [-0.82, 6.32, 39.54], [-10.49, 4.42, 38.67], [-0.82, 4.42, 37.09], [-10.49, 6.32, 37.11], [-0.82, 6.32, 35.53], [-10.49, 4.42, 34.66], [-0.82, 6.32, 32.62], [-10.48, 4.33, 31.72], [-0.84, 4.55, 30.36], [-10.49, 6.44, 30.18], [-0.87, 6.23, 28.97], [-10.5, 4.58, 27.88], [-8.56, 6.33, 46.38], [-6.62, 4.42, 45.44], [-8.55, 4.42, 43.92], [-6.62, 6.32, 43.94], [-8.56, 6.32, 42.39], [-6.62, 4.42, 41.58], [-8.56, 6.32, 39.54], [-6.62, 4.42, 38.67], [-8.56, 4.42, 37.09], [-6.62, 6.32, 37.11], [-8.56, 6.32, 35.53], [-6.62, 4.42, 34.66], [-8.56, 6.32, 32.62], [-6.66, 4.39, 31.82], [-8.54, 4.55, 30.35], [-6.55, 6.37, 30.24], [-8.5, 6.29, 28.96], [-6.58, 4.48, 27.88]], "relaxed_positions_A": [[-7.98, 7.37, 7.56], [-6.53, 3.79, 7.38], [-6.53, 6.57, 7.49], [-7.98, 1.39, 7.68], [-6.53, 2.33, 8.08], [-6.53, 5.01, 8.45], [-7.98, 5.27, 9.4], [-6.53, 2.35, 9.84], [-7.98, 2.41, 10.78], [-7.98, 5.4, 11.14], [-6.53, 6.23, 11.58], [-7.98, 1.01, 11.8], [-7.98, 3.8, 11.81], [-6.53, 0.22, 12.29], [-7.98, 3.58, 13.53], [-6.53, 7.6, 14.01], [-6.53, 2.78, 14.03], [-7.98, 5.17, 14.23], [-6.53, 6.0, 14.68], [-6.53, 1.38, 15.05], [-7.98, 1.41, 16.0], [-6.53, 6.19, 16.4], [-7.98, 6.22, 17.35], [-7.98, 1.59, 17.72], [-6.53, 2.43, 18.17], [-7.98, 4.82, 18.37], [-7.98, 0.0, 18.39], [-6.53, 4.01, 18.87], [-7.98, 7.38, 20.11], [-6.53, 3.81, 20.61], [-6.53, 6.58, 20.61], [-7.97, 1.39, 20.75], [-6.52, 2.2, 21.25], [-6.52, 5.2, 21.66], [-7.97, 5.24, 22.62], [-6.52, 2.25, 22.98], [-7.98, 2.39, 23.88], [-7.95, 5.27, 24.38], [-6.54, 6.17, 24.88], [-8.07, 0.97, 25.01], [-8.0, 3.69, 24.94], [-6.53, 0.18, 25.43], [-5.08, 7.37, 7.56], [-3.63, 3.79, 7.38], [-3.63, 6.57, 7.49], [-5.08, 1.39, 7.68], [-3.63, 2.33, 8.08], [-3.63, 5.01, 8.45], [-5.08, 5.27, 9.4], [-3.63, 2.35, 9.84], [-5.08, 2.41, 10.78], [-5.08, 5.4, 11.14], [-3.63, 6.23, 11.58], [-5.08, 1.01, 11.8], [-5.08, 3.8, 11.81], [-3.63, 0.22, 12.29], [-5.08, 3.58, 13.53], [-3.63, 7.6, 14.01], [-3.63, 2.78, 14.03], [-5.08, 5.17, 14.23], [-3.63, 6.0, 14.68], [-3.63, 1.38, 15.05], [-5.08, 1.41, 16.0], [-3.63, 6.19, 16.4], [-5.08, 6.22, 17.35], [-5.08, 1.59, 17.72], [-3.63, 2.43, 18.17], [-5.08, 4.82, 18.37], [-5.08, 0.0, 18.39], [-3.63, 4.01, 18.87], [-5.08, 7.38, 20.11], [-3.63, 3.82, 20.59], [-3.62, 6.59, 20.62], [-5.08, 1.38, 20.75], [-3.64, 2.21, 21.22], [-3.65, 5.19, 21.67], [-5.08, 5.27, 22.62], [-3.66, 2.33, 22.93], [-5.07, 2.42, 23.98], [-5.09, 5.24, 24.42], [-3.62, 6.1, 24.92], [-5.04, 0.91, 24.94], [-5.07, 3.71, 24.99], [-3.57, 0.14, 25.37], [-2.18, 7.37, 7.56], [-0.72, 3.79, 7.38], [-0.73, 6.57, 7.49], [-2.18, 1.39, 7.68], [-0.73, 2.33, 8.08], [-0.73, 5.01, 8.45], [-2.18, 5.27, 9.4], [-0.73, 2.35, 9.84], [-2.18, 2.41, 10.78], [-2.18, 5.4, 11.14], [-0.73, 6.23, 11.58], [-2.18, 1.01, 11.8], [-2.18, 3.8, 11.81], [-0.73, 0.22, 12.29], [-2.18, 3.58, 13.53], [-0.73, 7.6, 14.01], [-0.73, 2.78, 14.03], [-2.18, 5.17, 14.23], [-0.73, 6.0, 14.68], [-0.73, 1.38, 15.05], [-2.18, 1.41, 16.0], [-0.73, 6.19, 16.4], [-2.18, 6.22, 17.35], [-2.18, 1.59, 17.72], [-0.73, 2.43, 18.17], [-2.18, 4.82, 18.37], [-2.18, 0.0, 18.39], [-0.73, 4.01, 18.87], [-2.18, 7.38, 20.11], [-0.72, 3.83, 20.58], [-0.72, 6.59, 20.67], [-2.18, 1.39, 20.75], [-0.73, 2.21, 21.17], [-0.73, 5.17, 21.68], [-2.19, 5.21, 22.64], [-0.73, 2.35, 22.88], [-2.19, 2.41, 23.8], [-2.25, 5.15, 24.41], [-0.72, 5.96, 24.88], [-2.14, 0.85, 24.66], [-2.12, 3.58, 24.97], [-0.73, 7.59, 24.6], [-10.89, 7.37, 7.56], [-9.43, 3.79, 7.38], [-9.44, 6.57, 7.49], [-10.89, 1.39, 7.68], [-9.43, 2.33, 8.08], [-9.43, 5.01, 8.45], [-10.88, 5.27, 9.4], [-9.43, 2.35, 9.84], [-10.88, 2.41, 10.78], [-10.89, 5.4, 11.14], [-9.44, 6.23, 11.58], [-10.89, 1.01, 11.8], [-10.89, 3.8, 11.81], [-9.43, 0.22, 12.29], [-10.89, 3.58, 13.53], [-9.43, 7.6, 14.01], [-9.43, 2.78, 14.03], [-10.89, 5.17, 14.23], [-9.43, 6.0, 14.68], [-9.43, 1.38, 15.05], [-10.89, 1.41, 16.0], [-9.43, 6.19, 16.4], [-10.89, 6.22, 17.35], [-10.89, 1.59, 17.72], [-9.43, 2.43, 18.17], [-10.89, 4.82, 18.37], [-10.89, 0.0, 18.39], [-9.43, 4.01, 18.87], [-10.89, 7.38, 20.11], [-9.44, 3.82, 20.59], [-9.44, 6.59, 20.64], [-10.88, 1.39, 20.74], [-9.42, 2.21, 21.19], [-9.42, 5.18, 21.67], [-10.88, 5.17, 22.66], [-9.4, 2.35, 22.9], [-10.87, 2.38, 23.79], [-10.84, 5.09, 24.43], [-9.43, 6.04, 24.92], [-10.89, 0.78, 24.51], [-10.87, 3.5, 25.05], [-9.54, 0.08, 25.35], [-4.69, 2.57, 46.59], [-2.76, 0.66, 45.65], [-4.69, 0.67, 44.13], [-2.76, 2.56, 44.15], [-4.7, 2.56, 42.6], [-2.76, 0.66, 41.79], [-4.69, 2.57, 39.75], [-2.76, 0.67, 38.88], [-4.69, 0.66, 37.3], [-2.76, 2.56, 37.32], [-4.69, 2.56, 35.74], [-2.76, 0.66, 34.87], [-4.69, 2.57, 32.83], [-2.72, 0.69, 31.98], [-4.71, 0.63, 30.21], [-2.93, 2.51, 30.4], [-4.7, 2.61, 28.95], [-2.97, 0.57, 27.47], [-0.82, 2.57, 46.59], [-10.5, 0.66, 45.65], [-0.82, 0.67, 44.13], [-10.5, 2.56, 44.15], [-0.82, 2.56, 42.6], [-10.5, 0.66, 41.79], [-0.82, 2.57, 39.75], [-10.5, 0.67, 38.88], [-0.82, 0.66, 37.3], [-10.5, 2.56, 37.32], [-0.82, 2.56, 35.74], [-10.5, 0.66, 34.87], [-0.82, 2.57, 32.83], [-10.5, 0.73, 31.9], [-0.88, 0.55, 30.28], [-10.5, 2.54, 30.54], [-0.88, 2.95, 26.77], [-10.23, 0.53, 27.38], [-8.56, 2.57, 46.59], [-6.63, 0.66, 45.65], [-8.56, 0.67, 44.13], [-6.63, 2.56, 44.15], [-8.57, 2.56, 42.6], [-6.63, 0.66, 41.79], [-8.56, 2.57, 39.75], [-6.63, 0.67, 38.88], [-8.56, 0.66, 37.3], [-6.63, 2.56, 37.32], [-8.56, 2.56, 35.74], [-6.63, 0.66, 34.87], [-8.56, 2.57, 32.83], [-6.66, 0.69, 32.0], [-8.5, 0.56, 30.36], [-6.46, 2.52, 30.41], [-8.54, 2.92, 26.96], [-6.6, 0.52, 27.61], [-4.69, 6.37, 46.59], [-2.76, 4.46, 45.65], [-4.69, 4.46, 44.13], [-2.76, 6.36, 44.15], [-4.7, 6.36, 42.6], [-2.76, 4.46, 41.79], [-4.69, 6.36, 39.75], [-2.76, 4.46, 38.88], [-4.69, 4.46, 37.3], [-2.76, 6.36, 37.32], [-4.69, 6.36, 35.74], [-2.76, 4.46, 34.87], [-4.69, 6.36, 32.83], [-2.73, 4.44, 32.0], [-4.69, 4.49, 30.38], [-2.82, 6.42, 30.34], [-4.7, 6.3, 28.92], [-2.78, 4.53, 27.93], [-0.82, 6.37, 46.59], [-10.5, 4.46, 45.65], [-0.82, 4.46, 44.13], [-10.5, 6.36, 44.15], [-0.82, 6.36, 42.6], [-10.5, 4.46, 41.79], [-0.82, 6.36, 39.75], [-10.5, 4.46, 38.88], [-0.82, 4.46, 37.3], [-10.5, 6.36, 37.32], [-0.82, 6.36, 35.74], [-10.5, 4.46, 34.87], [-0.82, 6.36, 32.83], [-10.5, 4.39, 31.9], [-0.86, 4.6, 30.48], [-10.51, 6.44, 30.31], [-0.86, 6.28, 29.02], [-10.53, 4.58, 27.92], [-8.56, 6.37, 46.59], [-6.63, 4.46, 45.65], [-8.56, 4.46, 44.13], [-6.63, 6.36, 44.15], [-8.57, 6.36, 42.6], [-6.63, 4.46, 41.79], [-8.56, 6.36, 39.75], [-6.63, 4.46, 38.88], [-8.56, 4.46, 37.3], [-6.63, 6.36, 37.32], [-8.56, 6.36, 35.74], [-6.63, 4.46, 34.87], [-8.56, 6.36, 32.83], [-6.66, 4.43, 32.0], [-8.54, 4.57, 30.48], [-6.56, 6.4, 30.37], [-8.53, 6.31, 29.06], [-6.6, 4.53, 27.92]], "largest_force_eV_per_A": 0.039}, "notes_on_the_results": {"warnings": ["Alone, the slab of Si₃N₄ has states deep in its gap, as a face that isn't fully reconstructed does. Its bare levels, the dipole and the work may therefore be far from a real surface's, and so may the line-up where the crystals hardly bond.", "The joined cell has rearranged, moving an atom of Sm in SmSF by 2.1 Å, and another search could end elsewhere.", "The crystals have begun to react or mix, and the values include that. These atoms have lost at least half of their shortest bonds to their own crystal, and are bonded to the other: 2 Sm of SmSF (from F to N)."]}, "run_times": ["structure search with the learned potential PET-MAD and D3 (276 atoms): 1,207 s on 16 vCPUs (AMD EPYC).", "r²SCAN+rVV10 potentials and edges of a bulk crystal in our DFT code, 2 runs (6 to 14 atoms): 4 to 7 s each on 16 vCPUs (AMD EPYC).", "HSE06 band edges of a bulk crystal in our DFT code (14 atoms): 12 s on 16 vCPUs (AMD EPYC).", "HSE06 band edges of a bulk crystal in our DFT code (6 atoms): 72 s on 16 vCPUs (Intel Xeon).", "r²SCAN+rVV10 relaxation of a slab in our DFT code, 3 runs (108 to 276 atoms): 219 to 1,070 s each on 16 vCPUs (AMD EPYC, Intel Xeon).", "r²SCAN+rVV10 single point of a slab in our DFT code, 3 runs (108 to 276 atoms): 83 to 425 s each on 16 vCPUs (AMD EPYC, Intel Xeon)."]}